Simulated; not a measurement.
{"formula": "Cs3Re4O4(PO4)3", "space_group": "P-43m", "property": "Bader charges", "method": {"name": "r²SCAN, with Bader's analysis of the density", "program": "our DFT code", "known_error": "In our tests on over 100 crystals, our DFT code's and VASP's mean charges of an element differed by 0.01 e in the median, and by about 0.3 e at most, in perchlorates, where our DFT code's match a calculation with all the electrons."}, "notes": ["Sites are numbered by element in the order of the structure's list, and are given only where an element's atoms differ by 0.05 e or more.", "A Bader charge is not an oxidation state: in a salt it's usually smaller, and in an alloy it also counts how the atoms share the space.", "Our own script averages the atoms' charges, and gives any maximum of the density on a bond between two like atoms of a non-metal or metalloid to those atoms.", "The values leave out spin–orbit coupling.", "The remaining notes are on the crystal's structure and ground state.", "r²SCAN can choose the wrong magnetic order, or give one to a crystal that really has none."], "caution": "The crystal's structure or ground state is in some doubt; see the notes after the results.", "structure": {"cell": {"a": 7.693}, "sites": [["Cs", "3c", 0, 0.5, 0.5], ["Re", "4e", 0.1172, 0.1172, 0.1172], ["P", "3d", 0.5, 0, 0], ["O", "4e", 0.8522, 0.8522, 0.8522], ["O", "12i", 0.1173, 0.1173, 0.3864]], "relaxed_in": "r²SCAN", "starting_structure": "a guess, made by putting other elements into another crystal's structure, and relaxing or resizing it with learned potentials"}, "values": {"mean_charges_e": {"Cs": 0.92, "Re": 1.89, "P": 3.86, "O": -1.37}, "charges_of_unlike_sites_e": {"O1": -1.03, "O2": -1.48}, "mean_basin_volumes_Å3": {"Cs": 36.6, "Re": 10.9, "P": 2.8, "O": 14.8}}, "ground_state": {"method": "r²SCAN", "program": "our DFT code", "energy_above_hull_meV_per_atom": 49, "magnetic_order": "ferromagnetic", "kind_of_order_is_decided_in_this_method": false}, "notes_on_the_results": {"notes": ["The basins leave out 12% of the cell, where the density is under 0.001 electrons per bohr³.", "The remaining notes are on the crystal's structure and ground state.", "The magnetic order is undecided, since the lowest states are too close to rank with confidence.", "A distortion to a lower symmetry strains the crystal by up to 1.0% and shifts atoms by up to 0.04 Å, which is averaged out in the structure that is given.", "In r²SCAN, a gap as narrow as this crystal's is often half the real one, or less."]}, "run_times": {"this_property": ["Our DFT code, r²SCAN single point with Bader charges (26 atoms, 5×5×5 k-mesh, spin-polarised): 46 s on 16 vCPUs (Intel Xeon)."]}}